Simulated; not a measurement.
{"series": "Pairs of N on a site of O with a defect on a site of In in bixbyite In2O3, at the charge -1", "what_changes": "the partner", "about": "These values are gathered from the members' own records, and the series may have further members that aren't given here. A pair of members is compared in the methods that have both. The methods disagree on it if two put it in opposite orders, each by more than any stated margin, and it's otherwise too close to tell if one is within that margin. Signs are counted likewise. A percentage is null where the mean size is within the margin. Agreement between methods doesn't show that they're right.", "quantities": [{"quantity": "the relaxation volume with the Fermi level tied to the valence band's edge, in Å³", "methods_and_checks": ["Plane-wave PAW DFT, from supercells' stresses, with each method on its own lattice. Against measurements, and as a share of their mean size, HSE06 missed the volumes of 12 dopants in Si, Ge, GaAs and diamond by 20% on average, the pressure shifts of 16 levels in Si, Ge, GaAs and InP by 19%, and the traceless dipoles of 6 defects in Si and diamond by 26%, with every clear sign right. Most of those levels' shifts are largely the band's own. No other host was checked, and so no oxide or nitride."], "members": [{"member": "Ga on a site of In", "HSE06": -4.8, "DD-r²SCAN": -4.9, "r²SCAN": -5.2}, {"member": "Mg on a site of In", "note": "In the search this pair lay above its separated parts at every Fermi level, so it isn't bound, and would last only while they can't move.", "HSE06": -0.5, "DD-r²SCAN": -0.6, "r²SCAN": -1.3}], "agreement": {"margin": 0.7, "all methods": {"on_each_member's_sign": {"agree": 1, "disagree": 0, "too_close_to_tell": 1}, "on_each_pair's_order": {"agree": 1, "disagree": 0}}, "DD-r²SCAN against HSE06": {"on_each_member's_sign": {"agree": 1, "disagree": 0, "too_close_to_tell": 1}, "on_each_pair's_order": {"agree": 1, "disagree": 0}, "mean_difference": -0.1, "mean_absolute_difference_as_percent_of_the_mean_size": 3.8, "mean_absolute_difference_in_changes_between_members_as_percent_of_their_mean_size": 0.0}, "r²SCAN against HSE06": {"on_each_member's_sign": {"agree": 1, "disagree": 0, "too_close_to_tell": 1}, "on_each_pair's_order": {"agree": 1, "disagree": 0}, "mean_difference": -0.6, "mean_absolute_difference_as_percent_of_the_mean_size": 22.6, "mean_absolute_difference_in_changes_between_members_as_percent_of_their_mean_size": 9.3}}}]}